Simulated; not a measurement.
{"series": "On bare wurtzite ZnO(10-10), one Zn atom takes 2 Cl and then one NH₃ after another", "what_changes": "their number", "about": "These values are gathered from the members' own records, and the series may have further members that aren't given here. A pair of members is compared in the methods that have both. The methods disagree on it if two put it in opposite orders, each by more than any stated margin, and it's otherwise too close to tell if one is within that margin. Signs are counted likewise. A percentage is null where the mean size is within the margin. Agreement between methods doesn't show that they're right.", "quantities": [{"quantity": "the energy to take up the last ligand, in eV", "methods_and_checks": ["A model of a step in thermal atomic layer etching. Materials and reagents are varied systematically, so this pair needn't be a known or workable etch. Each value is the energy of its equation's right side less the left, so a large positive one is a very unfavourable step. What isn't in square brackets is a gas. Each gas is the one written molecule, though some would condense or form dimers, as those of Al and Ga do strongly. Plane-wave PAW DFT, with no zero-point terms. Learned potentials proposed the structures, r²SCAN+rVV10 converged them, and any other method is a single point on those. RPBE has no dispersion term, so can put a state that dispersion binds, as it does a large adsorbed molecule, far too high. This sort of step hasn't been checked against measurements on surfaces. With two or more ligands on the atom, one search alone can miss a far lower form. "], "members": [{"member": "1", "note": "[Zn with 2 Cl, 2 H] + NH₃ → [Zn with 2 Cl and 1 NH₃, 2 H]. With 2 Cl, a ligand is mainly bonded to a neighbouring Zn atom. With 2 Cl and 1 NH₃, the Zn atom has moved 6.9 Å from its site, and is already partly removed. By a learned potential, the surface with 2 Cl and 1 NH₃ on its Zn atom and 2 H on its O atoms is metastable by about 0.3 eV.", "r²SCAN+rVV10": -1.17, "HSE06-D3(BJ)": -1.2, "rev-vdW-DF2": -1.16, "RPBE": -0.97, "ωB97M-V": -1.1}, {"member": "2", "note": "[Zn with 2 Cl and 1 NH₃, 2 H] + NH₃ → [Zn with 2 Cl and 2 NH₃, 2 H]. With 2 Cl and 1 NH₃, the Zn atom has moved 6.9 Å from its site, and is already partly removed. With 2 Cl and 2 NH₃, the Zn atom has moved 7.1 Å from its site, and is already partly removed. By a learned potential, the surface with 2 Cl and 1 NH₃ on its Zn atom and 2 H on its O atoms is metastable by about 0.3 eV.", "r²SCAN+rVV10": -1.3, "HSE06-D3(BJ)": -1.25, "rev-vdW-DF2": -1.18, "RPBE": -0.72, "ωB97M-V": -1.26}], "agreement": {"margin": 0.03, "all methods but RPBE": {"on_each_member's_sign": {"agree": 2, "disagree": 0}, "on_each_pair's_order": {"agree": 0, "disagree": 0, "too_close_to_tell": 1}}, "all methods": {"on_each_member's_sign": {"agree": 2, "disagree": 0}, "on_each_pair's_order": {"agree": 0, "disagree": 1}}, "HSE06-D3(BJ) against r²SCAN+rVV10": {"on_each_member's_sign": {"agree": 2, "disagree": 0}, "on_each_pair's_order": {"agree": 1, "disagree": 0}, "mean_difference": 0.01, "mean_absolute_difference_as_percent_of_the_mean_size": 3.2, "mean_absolute_difference_in_changes_between_members_as_percent_of_their_mean_size": 61.5}, "rev-vdW-DF2 against r²SCAN+rVV10": {"on_each_member's_sign": {"agree": 2, "disagree": 0}, "on_each_pair's_order": {"agree": 0, "disagree": 0, "too_close_to_tell": 1}, "mean_difference": 0.065, "mean_absolute_difference_as_percent_of_the_mean_size": 5.3, "mean_absolute_difference_in_changes_between_members_as_percent_of_their_mean_size": 84.6}, "ωB97M-V against r²SCAN+rVV10": {"on_each_member's_sign": {"agree": 2, "disagree": 0}, "on_each_pair's_order": {"agree": 1, "disagree": 0}, "mean_difference": 0.055, "mean_absolute_difference_as_percent_of_the_mean_size": 4.5, "mean_absolute_difference_in_changes_between_members_as_percent_of_their_mean_size": 23.1}, "RPBE against r²SCAN+rVV10": {"on_each_member's_sign": {"agree": 2, "disagree": 0}, "on_each_pair's_order": {"agree": 0, "disagree": 1}, "mean_difference": 0.39, "mean_absolute_difference_as_percent_of_the_mean_size": 31.6, "mean_absolute_difference_in_changes_between_members_as_percent_of_their_mean_size": 292.3}}}, {"quantity": "the energy for the atom to leave with its ligands, in eV", "methods_and_checks": ["A model of a step in thermal atomic layer etching. Materials and reagents are varied systematically, so this pair needn't be a known or workable etch. Each value is the energy of its equation's right side less the left, so a large positive one is a very unfavourable step. What isn't in square brackets is a gas. Each gas is the one written molecule, though some would condense or form dimers, as those of Al and Ga do strongly. Plane-wave PAW DFT, with no zero-point terms. Learned potentials proposed the structures, r²SCAN+rVV10 converged them, and any other method is a single point on those. RPBE has no dispersion term, so can put a state that dispersion binds, as it does a large adsorbed molecule, far too high. This sort of step hasn't been checked against measurements on surfaces. With two or more ligands on the atom, one search alone can miss a far lower form. "], "members": [{"member": "1", "note": "[Zn with 2 Cl and 1 NH₃, 2 H] → [vacancy, 2 H] + ZnCl₂(NH₃). With 2 Cl and 1 NH₃, the Zn atom has moved 6.9 Å from its site, and is already partly removed. By a learned potential, the surface with 2 Cl and 1 NH₃ on its Zn atom and 2 H on its O atoms is metastable by about 0.3 eV.", "r²SCAN+rVV10": 3.3, "HSE06-D3(BJ)": 3.36, "rev-vdW-DF2": 2.87, "RPBE": 1.79, "ωB97M-V": 3.25}, {"member": "2", "note": "[Zn with 2 Cl and 2 NH₃, 2 H] → [vacancy, 2 H] + ZnCl₂(NH₃)₂. With 2 Cl and 2 NH₃, the Zn atom has moved 7.1 Å from its site, and is already partly removed. By a learned potential, the surface with 2 Cl and 2 NH₃ on its Zn atom and 2 H on its O atoms is metastable by about 0.2 eV.", "r²SCAN+rVV10": 3.72, "HSE06-D3(BJ)": 3.79, "rev-vdW-DF2": 3.31, "RPBE": 2.0, "ωB97M-V": 3.68}], "agreement": {"margin": 0.03, "all methods but RPBE": {"on_each_member's_sign": {"agree": 2, "disagree": 0}, "on_each_pair's_order": {"agree": 1, "disagree": 0}}, "all methods": {"on_each_member's_sign": {"agree": 2, "disagree": 0}, "on_each_pair's_order": {"agree": 1, "disagree": 0}}, "HSE06-D3(BJ) against r²SCAN+rVV10": {"on_each_member's_sign": {"agree": 2, "disagree": 0}, "on_each_pair's_order": {"agree": 1, "disagree": 0}, "mean_difference": 0.065, "mean_absolute_difference_as_percent_of_the_mean_size": 1.9, "mean_absolute_difference_in_changes_between_members_as_percent_of_their_mean_size": 2.4}, "rev-vdW-DF2 against r²SCAN+rVV10": {"on_each_member's_sign": {"agree": 2, "disagree": 0}, "on_each_pair's_order": {"agree": 1, "disagree": 0}, "mean_difference": -0.42, "mean_absolute_difference_as_percent_of_the_mean_size": 12.0, "mean_absolute_difference_in_changes_between_members_as_percent_of_their_mean_size": 4.8}, "ωB97M-V against r²SCAN+rVV10": {"on_each_member's_sign": {"agree": 2, "disagree": 0}, "on_each_pair's_order": {"agree": 1, "disagree": 0}, "mean_difference": -0.045, "mean_absolute_difference_as_percent_of_the_mean_size": 1.3, "mean_absolute_difference_in_changes_between_members_as_percent_of_their_mean_size": 2.4}, "RPBE against r²SCAN+rVV10": {"on_each_member's_sign": {"agree": 2, "disagree": 0}, "on_each_pair's_order": {"agree": 1, "disagree": 0}, "mean_difference": -1.61, "mean_absolute_difference_as_percent_of_the_mean_size": 46.0, "mean_absolute_difference_in_changes_between_members_as_percent_of_their_mean_size": 50.0}}}, {"quantity": "the energy of the whole removal from this site, in eV", "methods_and_checks": ["A model of a step in thermal atomic layer etching. Materials and reagents are varied systematically, so this pair needn't be a known or workable etch. Each value is the energy of its equation's right side less the left, so a large positive one is a very unfavourable step. What isn't in square brackets is a gas. Each gas is the one written molecule, though some would condense or form dimers, as those of Al and Ga do strongly. Plane-wave PAW DFT, with no zero-point terms. Learned potentials proposed the structures, r²SCAN+rVV10 converged them, and any other method is a single point on those. RPBE has no dispersion term, so can put a state that dispersion binds, as it does a large adsorbed molecule, far too high. This sort of step hasn't been checked against measurements on surfaces. With two or more ligands on the atom, one search alone can miss a far lower form. "], "members": [{"member": "1", "note": "[surface] + 2 HCl + NH₃ → [vacancy, 2 H] + ZnCl₂(NH₃).", "r²SCAN+rVV10": -2.1, "HSE06-D3(BJ)": -2.11, "rev-vdW-DF2": -2.06, "RPBE": -2.25, "ωB97M-V": -2.16}, {"member": "2", "note": "[surface] + 2 HCl + 2 NH₃ → [vacancy, 2 H] + ZnCl₂(NH₃)₂.", "r²SCAN+rVV10": -2.99, "HSE06-D3(BJ)": -2.93, "rev-vdW-DF2": -2.8, "RPBE": -2.75, "ωB97M-V": -2.99}], "agreement": {"margin": 0.03, "all methods but RPBE": {"on_each_member's_sign": {"agree": 2, "disagree": 0}, "on_each_pair's_order": {"agree": 1, "disagree": 0}}, "all methods": {"on_each_member's_sign": {"agree": 2, "disagree": 0}, "on_each_pair's_order": {"agree": 1, "disagree": 0}}, "HSE06-D3(BJ) against r²SCAN+rVV10": {"on_each_member's_sign": {"agree": 2, "disagree": 0}, "on_each_pair's_order": {"agree": 1, "disagree": 0}, "mean_difference": 0.025, "mean_absolute_difference_as_percent_of_the_mean_size": 1.4, "mean_absolute_difference_in_changes_between_members_as_percent_of_their_mean_size": 7.9}, "rev-vdW-DF2 against r²SCAN+rVV10": {"on_each_member's_sign": {"agree": 2, "disagree": 0}, "on_each_pair's_order": {"agree": 1, "disagree": 0}, "mean_difference": 0.115, "mean_absolute_difference_as_percent_of_the_mean_size": 4.5, "mean_absolute_difference_in_changes_between_members_as_percent_of_their_mean_size": 16.9}, "ωB97M-V against r²SCAN+rVV10": {"on_each_member's_sign": {"agree": 2, "disagree": 0}, "on_each_pair's_order": {"agree": 1, "disagree": 0}, "mean_difference": -0.03, "mean_absolute_difference_as_percent_of_the_mean_size": 1.2, "mean_absolute_difference_in_changes_between_members_as_percent_of_their_mean_size": 6.7}, "RPBE against r²SCAN+rVV10": {"on_each_member's_sign": {"agree": 2, "disagree": 0}, "on_each_pair's_order": {"agree": 1, "disagree": 0}, "mean_difference": 0.045, "mean_absolute_difference_as_percent_of_the_mean_size": 7.7, "mean_absolute_difference_in_changes_between_members_as_percent_of_their_mean_size": 43.8}}}, {"quantity": "the energy of the whole removal from the bulk crystal, in eV", "methods_and_checks": ["A model of a step in thermal atomic layer etching. Materials and reagents are varied systematically, so this pair needn't be a known or workable etch. Each value is the energy of its equation's right side less the left, so a large positive one is a very unfavourable step. What isn't in square brackets is a gas. Each gas is the one written molecule, though some would condense or form dimers, as those of Al and Ga do strongly. Plane-wave PAW DFT, with no zero-point terms. Learned potentials proposed the structures, r²SCAN+rVV10 converged them, and any other method is a single point on those. RPBE has no dispersion term, so can put a state that dispersion binds, as it does a large adsorbed molecule, far too high. This sort of step hasn't been checked against measurements on surfaces. With two or more ligands on the atom, one search alone can miss a far lower form. "], "members": [{"member": "1", "note": "[Zn's share of the crystal] + 2 HCl + NH₃ → ZnCl₂(NH₃) + H₂O.", "r²SCAN+rVV10": -0.86, "HSE06-D3(BJ)": -0.95, "rev-vdW-DF2": -0.96, "RPBE": -1.49, "ωB97M-V": -0.9}, {"member": "2", "note": "[Zn's share of the crystal] + 2 HCl + 2 NH₃ → ZnCl₂(NH₃)₂ + H₂O.", "r²SCAN+rVV10": -1.74, "HSE06-D3(BJ)": -1.78, "rev-vdW-DF2": -1.7, "RPBE": -2.0, "ωB97M-V": -1.74}], "agreement": {"margin": 0.03, "all methods but RPBE": {"on_each_member's_sign": {"agree": 2, "disagree": 0}, "on_each_pair's_order": {"agree": 1, "disagree": 0}}, "all methods": {"on_each_member's_sign": {"agree": 2, "disagree": 0}, "on_each_pair's_order": {"agree": 1, "disagree": 0}}, "HSE06-D3(BJ) against r²SCAN+rVV10": {"on_each_member's_sign": {"agree": 2, "disagree": 0}, "on_each_pair's_order": {"agree": 1, "disagree": 0}, "mean_difference": -0.065, "mean_absolute_difference_as_percent_of_the_mean_size": 5.0, "mean_absolute_difference_in_changes_between_members_as_percent_of_their_mean_size": 5.7}, "rev-vdW-DF2 against r²SCAN+rVV10": {"on_each_member's_sign": {"agree": 2, "disagree": 0}, "on_each_pair's_order": {"agree": 1, "disagree": 0}, "mean_difference": -0.03, "mean_absolute_difference_as_percent_of_the_mean_size": 5.4, "mean_absolute_difference_in_changes_between_members_as_percent_of_their_mean_size": 15.9}, "ωB97M-V against r²SCAN+rVV10": {"on_each_member's_sign": {"agree": 2, "disagree": 0}, "on_each_pair's_order": {"agree": 1, "disagree": 0}, "mean_difference": -0.02, "mean_absolute_difference_as_percent_of_the_mean_size": 1.5, "mean_absolute_difference_in_changes_between_members_as_percent_of_their_mean_size": 4.5}, "RPBE against r²SCAN+rVV10": {"on_each_member's_sign": {"agree": 2, "disagree": 0}, "on_each_pair's_order": {"agree": 1, "disagree": 0}, "mean_difference": -0.445, "mean_absolute_difference_as_percent_of_the_mean_size": 34.2, "mean_absolute_difference_in_changes_between_members_as_percent_of_their_mean_size": 42.0}}}]}